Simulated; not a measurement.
{"material": "I-42d SiO₂(001) on P4/nmm AgLaOS(001)", "family": "junctions of semiconductors and insulators", "design": {"substrate": "AgLaOS", "film": "SiO2 I-42d", "fit": 1}, "method": "One abrupt interface between two stoichiometric slabs in vacuum, at 0 K, with the film strained to the substrate. Indices are on the axes of each space group's standard setting. Each crystal was relaxed beforehand in r²SCAN+rVV10 in VASP. The learned potential PET-MAD ranked its faces and endings, and with D3 chose the arrangement, and but for magnetic metals and some other magnets set the film's thinning and inner displacements and each slab's far face, which DFT holds as they are. r²SCAN+rVV10 in our DFT code (PAW, 480 eV, dipole correction) relaxed up to 6 Å on each side of the interface, and the same atoms of each slab alone, for up to three pairs of endings. The values are those of the pair with the highest work of separation less the cost of its two cuts, which is the potential's less what the bare slabs gain in DFT. Band edges are those of the unstrained bulk crystals in HSE06, plus any spin–orbit shift from r²SCAN in VASP, lined up by the atoms' potentials in each slab's middle, and followed to the interface along any field there.", "check_against_measurements": {"summary": "The valence offsets were compared with published measurements on 103 pairs, whatever face was measured, and the conduction offsets on 40, many of them derived from measured gaps. They were 0.91 and 0.93 eV off (root mean square). Half of the valence offsets were within 0.38 eV, but 19 missed by over 1 eV, and the worst by 3.9 eV. Sorted afterwards, those with a face that is said to be made neutral by a partly filled plane, or with a warning of a field, did no better than predicting no change, and those with a gap of over 6 eV were about 1.2 eV off. The work and the dipole are unchecked. About a fifth of the library was added after this comparison: most of its magnets, ordered alloys and semimetals, every crystal of over 24 atoms, and those with Pr, Nd or a noble gas.", "properties": {"valence offset": {"bar": "missed, with a mean error in a change of 0.92 eV, against a bar of 0.35 and 1.76 for predicting no change", "least_change_taken_as_resolved": "0.95 eV"}, "conduction offset": {"bar": "missed, with a mean error in a change of 0.70 eV, against a bar of 0.35 and 1.42 for predicting no change", "least_change_taken_as_resolved": "0.95 eV"}}}, "known_limit": "Our DFT code often warns that a k-mesh, which is shifted off Γ, lacks the crystal's symmetry. For 107 bulk crystals with that warning, the HSE06 gaps were within 0.1 eV of VASP's. Its effect on the slabs is untested.", "warnings": ["Nothing tests how far the two crystals would react in time, or whether this interface could be grown. Other faces, endings or oxygen contents can give very different values."], "caution": "Some of these results are doubtful; see the notes after them.", "substrate": {"formula": "AgLaOS", "space_group": "P4/nmm", "lattice_lengths_A": [4.052, 4.052, 9.009], "face": "(001)", "cells_in_the_ending": 1, "outer_planes_before_relaxing": "Ag, S at 1.7 Å (the cut goes through a plane of Ag₂, and leaves it partly filled, with Ag)", "on_the_relaxed_bare_face": "each element's outermost atom lies at a depth of 0.0 Å for Ag, 1.2 Å for S, 2.9 Å for La and 4.1 Å for O", "hse06_gap_eV": 2.39, "r2scan_rvv10_gap_without_spin_orbit_coupling_eV": 1.77, "spin_orbit_coupling_included": true, "bare_ionisation_energy_eV": 4.82, "bare_electron_affinity_eV": 2.42}, "film": {"formula": "SiO2", "space_group": "I-42d", "lattice_lengths_A": [4.886, 4.886, 7.298], "face": "(001)", "cells_in_the_ending": 1, "outer_planes_before_relaxing": "O, Si at 0.9 Å, O₂ at 1.8 Å, Si at 2.7 Å (the cut goes through a plane of O₂, and leaves it partly filled, with O)", "on_the_relaxed_bare_face": "each element's outermost atom lies at a depth of 0.0 Å for O and 1.1 Å for Si", "note": "The lattice lengths are the unstrained crystal's, and the bare levels the strained film's.", "hse06_gap_eV": 7.83, "r2scan_rvv10_gap_without_spin_orbit_coupling_eV": 6.53, "spin_orbit_coupling_included": false, "bare_ionisation_energy_eV": 9.75, "bare_electron_affinity_eV": 1.92}, "fit": "5 cells of SiO₂(001) on 8 of AgLaOS(001), with [120] along [110], in 131.4 Å² and 278 atoms; the film is strained by +4.9% and +4.9% in the plane and −3.1% along its normal", "values": {"valence_offset_eV": -3.46, "conduction_offset_eV": 1.97, "work_of_separation_J_per_m2": 0.51, "shortest_distance_across_A": 2.12, "interface_dipole_eV": 1.48, "alignment": "straddling (type I), with the lower conduction edge in AgLaOS and the higher valence edge in AgLaOS"}, "standard_errors": {}, "definitions": {"valence_offset_eV": "The film's valence edge less the substrate's.", "conduction_offset_eV": "The film's conduction edge less the substrate's.", "work_of_separation_J_per_m2": "The energy to part the interface into two relaxed slabs, with the film still strained.", "shortest_distance_across_A": "The shortest distance between an atom of the substrate and one of the film.", "interface_dipole_eV": "How far joining raises the film's levels against the substrate's, from where a common vacuum level puts them."}, "search": ["the learned potential PET-MAD, with D3's dispersion, relaxed 32 placings, and has a work of separation of 0.51 J/m² for this one", "AgLaOS ends, before relaxing and in one cell of its face, in Ag, S at 1.7 Å (the cut goes through a plane of Ag₂, and leaves it partly filled, with Ag)", "SiO₂ ends, before relaxing and in one cell of its face, in O, Si at 0.9 Å, O₂ at 1.8 Å, Si at 2.7 Å (the cut goes through a plane of O₂, and leaves it partly filled, with O)"], "other_endings": [], "bonding": "shortest distance across 2.12 Å (Si–S, the film's atom first); contacts within 1.17 times their covalent radii and 0.7 Å of both atoms' shortest: Si–S 1.5 per nm² at 2.12 Å, O–Ag 5.3 per nm² at 2.24–2.46 Å, Si–Ag 0.8 per nm² at 2.54 Å", "structure": {"cell_A": [[8.104, 8.104, 0.0], [-8.104, 8.104, 0.0], [0.0, 0.0, 50.4]], "symbols": "Ag S La O O La S Ag Ag S La O O La S Ag Ag S La O O La S Ag Ag S La O O La S Ag Ag S La O O La S Ag Ag S La O O La S Ag Ag S La O O La S Ag Ag S La O O La S Ag Ag S La O O La S Ag Ag S La O O La S Ag Ag S La O O La S Ag Ag S La O O La S Ag Ag S La O O La S Ag Ag S La O O La S Ag Ag S La O O La S Ag Ag S La O O La S Ag O Si O O Si O O Si O O Si O O Si O O Si O O Si O O Si O O Si O O Si O O Si O O Si O O Si O O Si O O Si O O Si O O Si O O Si O O Si O O Si O O Si O O Si O O Si O O Si O O Si O O Si O O Si O O Si O O Si O O Si O O Si O O Si O O Si O O Si O O Si O O Si O O Si O O Si O O Si O O Si O O Si O O Si O O Si O O Si O O Si O O Si O O Si O O Si O O Si O O Si O", "substrate_atoms": 128, "positions_from_the_learned_potential_A": [[4.05, 12.15, 7.46], [-4.06, 6.07, 8.66], [-2.03, 4.05, 10.31], [4.05, 12.16, 11.5], [-2.03, 6.08, 11.53], [-4.05, 6.08, 12.76], [-2.03, 4.05, 14.29], [-4.05, 4.05, 16.03], [-2.03, 6.08, 16.03], [-4.05, 6.08, 17.77], [-2.03, 4.05, 19.3], [-4.05, 4.06, 20.45], [-2.02, 6.07, 20.5], [-3.99, 6.04, 21.77], [-2.08, 4.0, 23.15], [-1.79, 6.03, 24.49], [-4.05, 8.1, 7.46], [-4.06, 10.12, 8.66], [-2.03, 8.1, 10.31], [-4.05, 8.1, 11.5], [-2.03, 10.13, 11.53], [-4.05, 10.13, 12.76], [-2.03, 8.1, 14.29], [-4.05, 8.1, 16.03], [-2.03, 10.13, 16.03], [-4.05, 10.13, 17.77], [-2.03, 8.1, 19.3], [-4.07, 8.1, 20.53], [-2.03, 10.12, 20.45], [-3.99, 10.16, 21.75], [-2.1, 8.13, 23.21], [-1.29, 10.01, 24.74], [0.0, 16.2, 7.46], [-0.01, 2.02, 8.66], [-6.08, 8.1, 10.31], [8.1, 8.1, 11.5], [2.03, 2.03, 11.53], [0.0, 2.03, 12.76], [-6.08, 8.1, 14.29], [0.0, 0.0, 16.03], [2.03, 2.03, 16.03], [0.0, 2.03, 17.77], [-6.08, 8.1, 19.3], [-8.1, 8.11, 20.6], [-6.08, 10.11, 20.58], [-0.06, 2.09, 21.77], [-5.67, 7.85, 24.67], [-5.99, 10.2, 24.49], [0.0, 4.05, 7.46], [-0.01, 6.07, 8.66], [2.02, 4.05, 10.31], [-0.0, 4.05, 11.5], [2.03, 6.08, 11.53], [0.0, 6.08, 12.76], [2.03, 4.05, 14.29], [0.0, 4.05, 16.03], [2.03, 6.08, 16.03], [0.0, 6.08, 17.77], [2.03, 4.05, 19.3], [0.01, 4.05, 20.49], [2.03, 6.08, 20.53], [-0.01, 6.1, 21.78], [2.08, 4.05, 23.24], [1.98, 6.18, 24.45], [0.0, 8.1, 7.46], [-0.01, 10.12, 8.66], [2.02, 8.1, 10.31], [-0.0, 8.1, 11.5], [2.03, 10.13, 11.53], [-0.0, 10.13, 12.76], [2.03, 8.1, 14.29], [0.0, 8.1, 16.03], [2.03, 10.13, 16.03], [-0.0, 10.13, 17.77], [2.03, 8.1, 19.3], [0.0, 8.09, 20.46], [2.03, 10.13, 20.44], [0.0, 10.1, 21.73], [2.1, 8.28, 23.25], [1.47, 10.21, 24.84], [0.0, 12.15, 7.46], [-0.01, 14.18, 8.66], [2.02, 12.16, 10.31], [-0.0, 12.16, 11.5], [2.03, 14.18, 11.53], [0.0, 14.18, 12.76], [2.03, 12.16, 14.29], [0.0, 12.16, 16.03], [2.03, 14.18, 16.03], [0.0, 14.18, 17.77], [2.03, 12.16, 19.3], [-0.01, 12.17, 20.43], [-6.08, 6.12, 20.57], [-0.03, 14.12, 21.77], [1.89, 12.04, 22.97], [2.43, 13.41, 24.76], [-4.05, 12.15, 7.46], [4.04, 6.07, 8.66], [-2.03, 12.16, 10.31], [4.05, 4.05, 11.5], [6.08, 6.08, 11.53], [4.05, 6.08, 12.76], [-2.03, 12.16, 14.29], [4.05, 4.05, 16.03], [6.08, 6.08, 16.03], [4.05, 6.08, 17.77], [-2.03, 12.16, 19.3], [4.05, 4.06, 20.47], [6.08, 6.09, 20.54], [4.05, 6.1, 21.76], [-2.01, 12.0, 23.17], [5.9, 5.92, 24.6], [4.05, 8.1, 7.46], [4.04, 10.12, 8.66], [6.08, 8.1, 10.31], [4.05, 8.1, 11.5], [6.08, 10.13, 11.53], [4.05, 10.13, 12.76], [6.08, 8.1, 14.29], [4.05, 8.1, 16.03], [-2.03, 2.03, 16.03], [4.05, 10.13, 17.77], [6.08, 8.1, 19.3], [4.07, 8.1, 20.49], [6.08, 10.11, 20.51], [4.02, 10.14, 21.75], [6.0, 8.08, 23.57], [5.24, 10.22, 24.72], [2.55, 9.13, 42.94], [1.78, 10.25, 42.26], [0.21, 10.24, 41.97], [4.05, 6.69, 41.6], [5.48, 7.05, 40.9], [0.58, 6.91, 40.28], [4.09, 10.78, 39.77], [4.88, 9.52, 39.14], [3.89, 8.63, 38.22], [1.23, 8.53, 38.3], [2.53, 8.58, 37.35], [2.54, 9.93, 36.46], [2.52, 7.23, 36.47], [1.72, 11.01, 35.58], [0.64, 10.19, 34.7], [4.42, 6.97, 34.7], [5.77, 6.96, 33.81], [0.92, 6.69, 32.93], [4.14, 10.47, 32.93], [4.96, 9.39, 32.05], [3.85, 8.55, 31.25], [1.17, 8.58, 31.15], [2.55, 8.5, 30.33], [2.6, 9.73, 29.3], [2.64, 7.07, 29.58], [1.9, 11.03, 28.68], [0.97, 10.56, 27.44], [4.61, 6.91, 27.78], [5.96, 6.34, 27.14], [3.73, 11.6, 25.79], [0.92, 13.99, 42.94], [0.16, 15.11, 42.26], [6.69, 7.0, 41.97], [2.43, 11.56, 41.6], [3.86, 11.91, 40.9], [-1.04, 11.77, 40.28], [-5.63, 7.54, 39.77], [-4.85, 6.28, 39.14], [2.27, 13.49, 38.22], [-0.39, 13.39, 38.3], [0.91, 13.44, 37.35], [0.92, 14.8, 36.46], [0.9, 12.09, 36.47], [0.1, 15.88, 35.58], [-0.98, 15.06, 34.7], [2.8, 11.83, 34.7], [4.15, 11.82, 33.81], [-0.7, 11.55, 32.93], [-5.59, 7.23, 32.93], [-4.76, 6.15, 32.05], [2.3, 13.51, 31.08], [-0.39, 13.47, 31.26], [0.9, 13.27, 30.32], [0.71, 14.36, 29.15], [0.92, 11.77, 29.75], [0.33, 15.72, 28.39], [7.21, 7.32, 27.35], [3.05, 12.1, 28.31], [-4.14, 4.44, 27.05], [-4.57, 6.08, 26.8], [-2.32, 7.51, 42.94], [-3.08, 8.62, 42.26], [-4.66, 8.62, 41.97], [-0.81, 5.07, 41.6], [0.62, 5.43, 40.9], [-4.28, 5.29, 40.28], [-0.77, 9.16, 39.77], [0.01, 7.9, 39.14], [-0.97, 7.01, 38.22], [-3.63, 6.91, 38.3], [-2.33, 6.96, 37.35], [-2.32, 8.31, 36.46], [-2.34, 5.61, 36.47], [-3.14, 9.39, 35.58], [-4.22, 8.57, 34.7], [-0.44, 5.35, 34.7], [0.91, 5.34, 33.81], [-3.95, 5.07, 32.93], [-0.72, 8.85, 32.93], [0.1, 7.77, 32.05], [-0.97, 7.0, 31.14], [-3.66, 7.01, 31.25], [-2.36, 6.82, 30.35], [-2.47, 7.9, 29.16], [-2.37, 5.3, 29.83], [-2.92, 9.22, 28.36], [-3.92, 8.68, 27.18], [-0.29, 5.61, 28.28], [0.53, 6.42, 27.13], [0.35, 8.03, 27.41], [4.17, 4.27, 42.94], [3.4, 5.38, 42.26], [1.83, 5.38, 41.97], [-2.43, 9.93, 41.6], [-1.0, 10.29, 40.9], [-5.9, 10.15, 40.28], [5.71, 5.92, 39.77], [-1.61, 12.76, 39.14], [-2.6, 11.87, 38.22], [2.86, 3.67, 38.3], [-3.95, 11.82, 37.35], [4.16, 5.07, 36.46], [-3.96, 10.47, 36.47], [3.34, 6.15, 35.58], [2.26, 5.33, 34.7], [-2.06, 10.21, 34.7], [-0.71, 10.2, 33.81], [-5.57, 9.93, 32.93], [-2.34, 13.71, 32.93], [-1.52, 12.63, 32.05], [-2.59, 11.97, 31.0], [2.86, 3.55, 31.07], [-3.93, 11.7, 30.12], [3.87, 4.77, 29.03], [-3.67, 10.32, 29.29], [3.28, 6.15, 28.44], [2.14, 6.01, 27.31], [-1.57, 9.84, 27.71], [-0.17, 9.49, 26.91], [-2.02, 13.0, 26.62], [-0.7, 2.65, 42.94], [-1.46, 3.76, 42.26], [-3.03, 3.76, 41.97], [-7.29, 8.31, 41.6], [-5.87, 8.67, 40.9], [5.44, 8.53, 40.28], [0.85, 4.29, 39.77], [1.63, 3.04, 39.14], [0.65, 2.15, 38.22], [-2.01, 2.05, 38.3], [-0.71, 2.1, 37.35], [-0.7, 3.45, 36.46], [-0.72, 0.74, 36.47], [-1.52, 4.53, 35.58], [-2.6, 3.71, 34.7], [-6.92, 8.59, 34.7], [-5.57, 8.58, 33.81], [5.78, 8.31, 32.93], [0.9, 3.99, 32.93], [1.72, 2.91, 32.05], [0.58, 2.21, 31.14], [6.05, 10.01, 31.01], [-0.68, 2.0, 30.16], [-0.88, 3.2, 29.09], [-0.28, 0.66, 29.34], [-1.51, 4.62, 28.63], [-2.58, 4.49, 27.41], [-6.4, 8.01, 27.6], [-5.08, 7.66, 26.71], [0.08, 6.01, 25.68]], "relaxed_positions_A": [[4.05, 12.15, 7.46], [-4.06, 6.07, 8.66], [-2.03, 4.05, 10.31], [4.05, 12.16, 11.5], [-2.03, 6.08, 11.53], [-4.05, 6.08, 12.76], [-2.03, 4.05, 14.29], [-4.05, 4.05, 16.03], [-2.03, 6.08, 16.03], [-4.05, 6.08, 17.77], [-2.03, 4.05, 19.3], [-4.04, 4.05, 20.48], [-2.03, 6.11, 20.51], [-4.05, 5.99, 21.74], [-2.03, 4.55, 23.35], [-1.61, 6.55, 24.68], [-4.05, 8.1, 7.46], [-4.06, 10.12, 8.66], [-2.03, 8.1, 10.31], [-4.05, 8.1, 11.5], [-2.03, 10.13, 11.53], [-4.05, 10.13, 12.76], [-2.03, 8.1, 14.29], [-4.05, 8.1, 16.03], [-2.03, 10.13, 16.03], [-4.05, 10.13, 17.77], [-2.03, 8.1, 19.3], [-4.06, 8.12, 20.69], [-2.02, 10.12, 20.59], [-4.06, 10.26, 21.74], [-0.78, 8.9, 25.14], [-1.85, 11.02, 25.06], [0.0, 16.2, 7.46], [-0.01, 2.02, 8.66], [-6.08, 8.1, 10.31], [8.1, 8.1, 11.5], [2.03, 2.03, 11.53], [0.0, 2.03, 12.76], [-6.08, 8.1, 14.29], [0.0, 0.0, 16.03], [2.03, 2.03, 16.03], [0.0, 2.03, 17.77], [-6.08, 8.1, 19.3], [-8.08, 8.13, 20.63], [-6.09, 10.12, 20.57], [-0.05, 2.09, 21.79], [-5.13, 7.87, 24.87], [-5.92, 10.1, 24.59], [0.0, 4.05, 7.46], [-0.01, 6.07, 8.66], [2.02, 4.05, 10.31], [-0.0, 4.05, 11.5], [2.03, 6.08, 11.53], [0.0, 6.08, 12.76], [2.03, 4.05, 14.29], [0.0, 4.05, 16.03], [2.03, 6.08, 16.03], [0.0, 6.08, 17.77], [2.03, 4.05, 19.3], [-0.01, 4.06, 20.51], [2.03, 6.08, 20.52], [0.02, 6.04, 21.75], [2.02, 3.93, 23.29], [1.93, 6.1, 24.47], [0.0, 8.1, 7.46], [-0.01, 10.12, 8.66], [2.02, 8.1, 10.31], [-0.0, 8.1, 11.5], [2.03, 10.13, 11.53], [0.0, 10.13, 12.76], [2.03, 8.1, 14.29], [0.0, 8.1, 16.03], [2.03, 10.13, 16.03], [0.0, 10.13, 17.77], [2.03, 8.1, 19.3], [-0.03, 8.11, 20.6], [2.01, 10.11, 20.5], [0.04, 10.16, 21.81], [2.27, 8.21, 23.34], [2.52, 10.2, 24.8], [0.0, 12.15, 7.46], [-0.01, 14.18, 8.66], [2.02, 12.16, 10.31], [-0.0, 12.16, 11.5], [2.03, 14.18, 11.53], [0.0, 14.18, 12.76], [2.03, 12.16, 14.29], [0.0, 12.16, 16.03], [2.03, 14.18, 16.03], [0.0, 14.18, 17.77], [2.03, 12.16, 19.3], [-0.02, 12.15, 20.46], [-6.09, 6.11, 20.52], [-0.03, 14.12, 21.73], [1.89, 12.07, 23.01], [2.23, 13.73, 24.6], [-4.05, 12.15, 7.46], [4.04, 6.07, 8.66], [-2.03, 12.16, 10.31], [4.05, 4.05, 11.5], [6.08, 6.08, 11.53], [4.05, 6.08, 12.76], [-2.03, 12.16, 14.29], [4.05, 4.05, 16.03], [6.08, 6.08, 16.03], [4.05, 6.08, 17.77], [-2.03, 12.16, 19.3], [4.04, 4.07, 20.47], [6.07, 6.11, 20.51], [4.02, 6.12, 21.76], [-2.14, 12.38, 23.1], [5.95, 6.32, 24.57], [4.05, 8.1, 7.46], [4.04, 10.12, 8.66], [6.08, 8.1, 10.31], [4.05, 8.1, 11.5], [6.08, 10.13, 11.53], [4.05, 10.13, 12.76], [6.08, 8.1, 14.29], [4.05, 8.1, 16.03], [-2.03, 2.03, 16.03], [4.05, 10.13, 17.77], [6.08, 8.1, 19.3], [4.07, 8.12, 20.49], [6.08, 10.15, 20.57], [4.03, 10.11, 21.77], [6.21, 8.53, 23.74], [5.43, 10.67, 24.74], [2.59, 9.0, 43.06], [1.82, 10.12, 42.38], [0.25, 10.11, 42.09], [4.1, 6.56, 41.71], [5.53, 6.92, 41.02], [0.63, 6.78, 40.4], [4.14, 10.65, 39.89], [4.92, 9.39, 39.26], [3.93, 8.5, 38.34], [1.28, 8.4, 38.42], [2.58, 8.45, 37.47], [2.58, 9.8, 36.58], [2.57, 7.1, 36.58], [1.77, 10.88, 35.7], [0.69, 10.06, 34.81], [4.47, 6.84, 34.82], [5.82, 6.83, 33.93], [0.96, 6.56, 33.05], [4.19, 10.34, 33.05], [5.01, 9.26, 32.16], [3.88, 8.49, 31.33], [1.21, 8.43, 31.24], [2.58, 8.35, 30.4], [2.55, 9.54, 29.32], [2.75, 6.89, 29.74], [1.87, 10.84, 28.65], [0.97, 10.33, 27.37], [4.67, 6.77, 27.9], [5.97, 6.28, 27.11], [3.65, 12.04, 25.7], [0.97, 13.86, 43.06], [0.2, 14.98, 42.38], [6.74, 6.87, 42.09], [2.48, 11.43, 41.71], [3.91, 11.78, 41.02], [-0.99, 11.64, 40.4], [-5.59, 7.41, 39.89], [-4.8, 6.15, 39.26], [2.31, 13.36, 38.34], [-0.34, 13.26, 38.42], [0.96, 13.31, 37.47], [0.96, 14.67, 36.58], [0.94, 11.96, 36.58], [0.15, 15.75, 35.7], [-0.93, 14.93, 34.81], [2.85, 11.7, 34.82], [4.2, 11.69, 33.93], [-0.66, 11.42, 33.05], [-5.54, 7.1, 33.05], [-4.72, 6.02, 32.16], [2.33, 13.35, 31.22], [-0.35, 13.3, 31.32], [0.96, 13.13, 30.39], [0.84, 14.26, 29.25], [0.94, 11.65, 29.72], [0.38, 15.59, 28.49], [7.29, 7.1, 27.45], [3.05, 11.86, 28.25], [-4.14, 4.51, 27.15], [-4.49, 6.12, 27.31], [-2.27, 7.38, 43.06], [-3.04, 8.49, 42.38], [-4.61, 8.49, 42.09], [-0.76, 4.94, 41.71], [0.66, 5.3, 41.02], [-4.24, 5.16, 40.4], [-0.72, 9.03, 39.89], [0.06, 7.77, 39.26], [-0.93, 6.88, 38.34], [-3.58, 6.78, 38.42], [-2.29, 6.83, 37.47], [-2.28, 8.18, 36.58], [-2.3, 5.48, 36.58], [-3.1, 9.26, 35.7], [-4.17, 8.44, 34.81], [-0.39, 5.22, 34.82], [0.96, 5.21, 33.93], [-3.9, 4.94, 33.05], [-0.68, 8.72, 33.05], [0.15, 7.64, 32.16], [-0.94, 6.85, 31.3], [-3.63, 6.89, 31.36], [-2.31, 6.64, 30.48], [-2.41, 7.72, 29.3], [-2.33, 5.11, 29.96], [-2.84, 9.1, 28.6], [-3.9, 8.72, 27.43], [-0.24, 5.38, 28.44], [0.62, 6.18, 27.32], [0.44, 7.78, 27.73], [4.21, 4.14, 43.06], [3.45, 5.25, 42.38], [1.87, 5.25, 42.09], [-2.38, 9.81, 41.71], [-0.96, 10.16, 41.02], [-5.86, 10.02, 40.4], [5.76, 5.79, 39.89], [-1.56, 12.63, 39.26], [-2.55, 11.74, 38.34], [2.9, 3.54, 38.42], [-3.91, 11.69, 37.47], [4.21, 4.94, 36.58], [-3.92, 10.34, 36.58], [3.39, 6.02, 35.7], [2.31, 5.2, 34.81], [-2.02, 10.08, 34.82], [-0.66, 10.07, 33.93], [-5.52, 9.8, 33.05], [-2.3, 13.58, 33.05], [-1.48, 12.5, 32.16], [-2.55, 11.83, 31.18], [2.9, 3.46, 31.22], [-3.88, 11.56, 30.3], [4.0, 4.61, 29.18], [-3.61, 10.14, 29.57], [3.38, 5.98, 28.59], [2.22, 5.77, 27.51], [-1.47, 9.71, 28.0], [-0.17, 9.17, 27.15], [-2.08, 12.98, 26.45], [-0.65, 2.52, 43.06], [-1.42, 3.63, 42.38], [-2.99, 3.63, 42.09], [-7.24, 8.18, 41.71], [-5.82, 8.54, 41.02], [5.49, 8.4, 40.4], [0.9, 4.16, 39.89], [1.68, 2.91, 39.26], [0.69, 2.02, 38.34], [-1.96, 1.92, 38.42], [-0.66, 1.97, 37.47], [-0.66, 3.32, 36.58], [-0.68, 0.61, 36.58], [-1.48, 4.4, 35.7], [-2.55, 3.58, 34.81], [-6.88, 8.46, 34.82], [-5.53, 8.45, 33.93], [5.83, 8.18, 33.05], [0.94, 3.86, 33.05], [1.77, 2.78, 32.16], [0.65, 2.1, 31.22], [6.12, 9.89, 31.17], [-0.63, 1.84, 30.28], [-0.9, 2.99, 29.18], [-0.27, 0.47, 29.49], [-1.5, 4.43, 28.74], [-2.55, 4.28, 27.52], [-6.42, 8.0, 27.67], [-4.99, 7.62, 26.97], [0.19, 5.82, 25.86]], "largest_force_eV_per_A": 0.03}, "notes_on_the_results": {"warnings": ["AgLaOS's bare levels, and so the dipole, are those of its partly filled plane, and may be far from a real surface's. So may the line-up, where the crystals hardly bond.", "SiO₂'s bare levels, and so the dipole, are those of its partly filled plane, and may be far from a real surface's. So may the line-up, where the crystals hardly bond.", "The joined cell has rearranged, moving an atom of S in AgLaOS by 2.4 Å and an atom of O in SiO₂ by 2.3 Å, and another search could end elsewhere.", "Alone, the slab of SiO₂ has rearranged, moving an atom of O by 2.8 Å. Its bare levels are that slab's, and the work is measured against it."]}, "run_times": ["structure search with the learned potential PET-MAD and D3 (278 atoms): 989 s on 16 vCPUs (AMD EPYC).", "r²SCAN+rVV10 potentials and edges of a bulk crystal in our DFT code, 2 runs (6 to 8 atoms): 6 to 13 s each on 16 vCPUs (AMD EPYC, Intel Xeon).", "HSE06 band edges of a bulk crystal in our DFT code, 2 runs (6 to 8 atoms): 8 to 17 s each on 16 vCPUs (AMD EPYC, Intel Xeon).", "r²SCAN+rVV10 relaxation of a slab in our DFT code, 3 runs (128 to 278 atoms): 210 to 2,695 s each on 16 vCPUs (Intel Xeon).", "r²SCAN+rVV10 single point of a slab in our DFT code, 3 runs (128 to 278 atoms): 68 to 552 s each on 16 vCPUs (Intel Xeon)."]}